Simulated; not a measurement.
{"series": "Wet etching by OH⁻, with 3 further water molecules: Ge–H, with OH or GeH₃ on the centre", "what_changes": "the number of GeH₃ groups on the centre", "about": "These values are gathered from the members' own records, and the series may have further members that aren't given here. A pair of members is compared in the methods that have both. The methods disagree on it if two put it in opposite orders, each by more than any stated margin, and it's otherwise too close to tell if one is within that margin. Signs are counted likewise. A percentage is null where the mean size is within the margin. Agreement between methods doesn't show that they're right.", "quantities": [{"quantity": "the free-energy barrier at 25 °C, in kJ/mol, as the largest rise from the separate reactants, their complex or an intermediate", "methods_and_checks": ["Each cluster is a free molecule, whose name gives the bond that breaks after a dash, or as atoms 1 and 2 of its SMILES, and one step's rate isn't a film's etch rate. The functionals' values are def2-TZVPD single points by PySCF 2.15.1, in SMD water unless another continuum is named, on B3LYP-D4's structures, which a learned potential proposed, and with B3LYP-D4's vibrations. Any CCSD(T) is Psi4 1.11's DLPNO, with MP2's correction to the basis limit and ωB97M-V's solvation. The separate reactants are the cluster alone, and the etchant with its waters, each at 1 mol/L but for water, which is pure. Every method's barrier is along the path whose top is the lowest found by ωB97M-V, though it may start from a minimum beside that path, and every method's highest free energy is on that same path, which needn't be the lowest by the other methods. These calculations missed their check against measurements. ωB97M-V's barriers are 13 kJ/mol (17%) off on average for molecules in water, and order 49 of 53 clearly different pairs rightly, but its differences are about as far off as the measured ones are large. Against films' etch rates it's 27 kJ/mol (30%) off for Si, Ge and their compounds, and 44 (54%) too low for metals' oxides. It orders only 24 of 35 clear pairs of films rightly, and wrongly makes nitride faster than silica in dilute HF, and Ge slower than Si in H₂O₂.", "Water's own path also runs in such a bath, so a barrier above water's doesn't mean that this etchant slows the step."], "members": [{"member": "Ge(OH)₃–H", "note": "Associative.", "ωB97M-V": 93.1, "PBE0-D3(BJ)": 86.8, "r²SCAN-D4": 80.6, "LC-ωPBE-D3(BJ)": 100.8, "CCSD(T)": 104.0, "ωB97M-V in C-PCM": 85.0}, {"member": "Ge(GeH₃)(OH)₂–H", "note": "Associative.", "ωB97M-V": 95.0, "PBE0-D3(BJ)": 94.0, "r²SCAN-D4": 85.3, "LC-ωPBE-D3(BJ)": 105.1, "ωB97M-V in C-PCM": 83.3}, {"member": "Ge(GeH₃)₂(OH)–H", "note": "Associative. Its record lists a doubt.", "ωB97M-V": 98.5, "PBE0-D3(BJ)": 100.0, "r²SCAN-D4": 93.5, "LC-ωPBE-D3(BJ)": 107.9, "ωB97M-V in C-PCM": 93.9}, {"member": "Ge(GeH₃)₃–H", "note": "Direct. Its record lists a doubt.", "ωB97M-V": 128.1, "PBE0-D3(BJ)": 130.8, "r²SCAN-D4": 126.8, "LC-ωPBE-D3(BJ)": 136.2, "ωB97M-V in C-PCM": 136.8}], "agreement": {"margin": 4.0, "all methods": {"on_each_member's_sign": {"agree": 4, "disagree": 0}, "on_each_pair's_order": {"agree": 4, "disagree": 0, "too_close_to_tell": 2}}, "PBE0-D3(BJ) against ωB97M-V": {"on_each_member's_sign": {"agree": 4, "disagree": 0}, "on_each_pair's_order": {"agree": 4, "disagree": 0, "too_close_to_tell": 2}, "mean_difference": -0.775, "mean_absolute_difference_as_percent_of_the_mean_size": 2.8, "mean_absolute_difference_in_changes_between_members_as_percent_of_their_mean_size": 27.2}, "r²SCAN-D4 against ωB97M-V": {"on_each_member's_sign": {"agree": 4, "disagree": 0}, "on_each_pair's_order": {"agree": 4, "disagree": 0, "too_close_to_tell": 2}, "mean_difference": -7.12, "mean_absolute_difference_as_percent_of_the_mean_size": 6.9, "mean_absolute_difference_in_changes_between_members_as_percent_of_their_mean_size": 35.3}, "LC-ωPBE-D3(BJ) against ωB97M-V": {"on_each_member's_sign": {"agree": 4, "disagree": 0}, "on_each_pair's_order": {"agree": 4, "disagree": 0, "too_close_to_tell": 2}, "mean_difference": 8.82, "mean_absolute_difference_as_percent_of_the_mean_size": 8.5, "mean_absolute_difference_in_changes_between_members_as_percent_of_their_mean_size": 7.8}, "ωB97M-V in C-PCM against ωB97M-V": {"on_each_member's_sign": {"agree": 4, "disagree": 0}, "on_each_pair's_order": {"agree": 4, "disagree": 0, "too_close_to_tell": 2}, "mean_difference": -3.92, "mean_absolute_difference_as_percent_of_the_mean_size": 8.0, "mean_absolute_difference_in_changes_between_members_as_percent_of_their_mean_size": 59.6}}}, {"quantity": "the path's highest free energy above the separate reactants at 25 °C, in kJ/mol", "methods_and_checks": ["Each cluster is a free molecule, whose name gives the bond that breaks after a dash, or as atoms 1 and 2 of its SMILES, and one step's rate isn't a film's etch rate. The functionals' values are def2-TZVPD single points by PySCF 2.15.1, in SMD water unless another continuum is named, on B3LYP-D4's structures, which a learned potential proposed, and with B3LYP-D4's vibrations. Any CCSD(T) is Psi4 1.11's DLPNO, with MP2's correction to the basis limit and ωB97M-V's solvation. The separate reactants are the cluster alone, and the etchant with its waters, each at 1 mol/L but for water, which is pure. Every method's barrier is along the path whose top is the lowest found by ωB97M-V, though it may start from a minimum beside that path, and every method's highest free energy is on that same path, which needn't be the lowest by the other methods. These calculations missed their check against measurements. ωB97M-V's barriers are 13 kJ/mol (17%) off on average for molecules in water, and order 49 of 53 clearly different pairs rightly, but its differences are about as far off as the measured ones are large. Against films' etch rates it's 27 kJ/mol (30%) off for Si, Ge and their compounds, and 44 (54%) too low for metals' oxides. It orders only 24 of 35 clear pairs of films rightly, and wrongly makes nitride faster than silica in dilute HF, and Ge slower than Si in H₂O₂.", "Water's own path also runs in such a bath, so a barrier above water's doesn't mean that this etchant slows the step."], "members": [{"member": "Ge(OH)₃–H", "ωB97M-V": 93.1, "PBE0-D3(BJ)": 86.8, "r²SCAN-D4": 77.5, "LC-ωPBE-D3(BJ)": 100.8, "CCSD(T)": 104.0, "ωB97M-V in C-PCM": 82.2}, {"member": "Ge(GeH₃)(OH)₂–H", "ωB97M-V": 95.0, "PBE0-D3(BJ)": 94.0, "r²SCAN-D4": 85.3, "LC-ωPBE-D3(BJ)": 105.1, "ωB97M-V in C-PCM": 83.3}, {"member": "Ge(GeH₃)₂(OH)–H", "ωB97M-V": 98.5, "PBE0-D3(BJ)": 100.0, "r²SCAN-D4": 93.5, "LC-ωPBE-D3(BJ)": 107.9, "ωB97M-V in C-PCM": 93.9}, {"member": "Ge(GeH₃)₃–H", "ωB97M-V": 128.1, "PBE0-D3(BJ)": 130.8, "r²SCAN-D4": 126.8, "LC-ωPBE-D3(BJ)": 136.2, "ωB97M-V in C-PCM": 136.8}], "agreement": {"margin": 4.0, "all methods": {"on_each_member's_sign": {"agree": 4, "disagree": 0}, "on_each_pair's_order": {"agree": 4, "disagree": 0, "too_close_to_tell": 2}}, "PBE0-D3(BJ) against ωB97M-V": {"on_each_member's_sign": {"agree": 4, "disagree": 0}, "on_each_pair's_order": {"agree": 4, "disagree": 0, "too_close_to_tell": 2}, "mean_difference": -0.775, "mean_absolute_difference_as_percent_of_the_mean_size": 2.8, "mean_absolute_difference_in_changes_between_members_as_percent_of_their_mean_size": 27.2}, "r²SCAN-D4 against ωB97M-V": {"on_each_member's_sign": {"agree": 4, "disagree": 0}, "on_each_pair's_order": {"agree": 4, "disagree": 0, "too_close_to_tell": 2}, "mean_difference": -7.9, "mean_absolute_difference_as_percent_of_the_mean_size": 7.6, "mean_absolute_difference_in_changes_between_members_as_percent_of_their_mean_size": 43.9}, "LC-ωPBE-D3(BJ) against ωB97M-V": {"on_each_member's_sign": {"agree": 4, "disagree": 0}, "on_each_pair's_order": {"agree": 4, "disagree": 0, "too_close_to_tell": 2}, "mean_difference": 8.82, "mean_absolute_difference_as_percent_of_the_mean_size": 8.5, "mean_absolute_difference_in_changes_between_members_as_percent_of_their_mean_size": 7.8}, "ωB97M-V in C-PCM against ωB97M-V": {"on_each_member's_sign": {"agree": 4, "disagree": 0}, "on_each_pair's_order": {"agree": 4, "disagree": 0, "too_close_to_tell": 2}, "mean_difference": -4.62, "mean_absolute_difference_as_percent_of_the_mean_size": 8.7, "mean_absolute_difference_in_changes_between_members_as_percent_of_their_mean_size": 62.2}}}]}